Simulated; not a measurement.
{"series": "Ordered monolayers: R = undecyl; bare wurtzite ZnO(10-10); 3.98 molecules per nm²", "what_changes": "the head", "about": "These values are gathered from the members' own records, and the series may have further members that aren't given here. A pair of members is compared in the methods that have both. The methods disagree on it if two put it in opposite orders, each by more than any stated margin, and it's otherwise too close to tell if one is within that margin. Signs are counted likewise. A percentage is null where the mean size is within the margin. Agreement between methods doesn't show that they're right.", "quantities": [{"quantity": "the energy of the equation, per molecule, in eV", "methods_and_checks": ["Plane-wave PAW DFT in VASP 6.6.1, at 0 K with no vibrations. rev-vdW-DF2 relaxed the structures, and r²SCAN+rVV10, optB88-vdW and BEEF-vdW are single points on those. These calculations missed our marks against measured monolayers, as their changes of work function are off by 69 to 87%, mostly too negative, and their energies are unchecked. A second, harder search of 55 random layers found a packing over 0.1 eV lower for 3 of them, by up to 0.3 eV (16%). It moved their changes of work function, which depend strongly on the packing, by about 0.14 eV (12%) on average, and by up to 1.6 eV."], "members": [{"member": "R–COOH → RCOO* + H*", "rev-vdW-DF2": -2.88, "r²SCAN+rVV10": -3.07, "optB88-vdW": -3.37, "BEEF-vdW": -2.59}, {"member": "R–PO(OH)₂ → RPO₃H* + H*", "note": "A proton has passed between the cell's heads, which hold 0 and 2 acidic H, so the equation gives only their average form.", "rev-vdW-DF2": -3.68, "r²SCAN+rVV10": -3.98, "optB88-vdW": -4.2, "BEEF-vdW": -3.14}, {"member": "R–SH → RS* + H*", "rev-vdW-DF2": -2.67, "r²SCAN+rVV10": -2.84, "optB88-vdW": -3.11, "BEEF-vdW": -2.28}], "agreement": {"margin": 0.1, "all methods": {"on_each_member's_sign": {"agree": 3, "disagree": 0}, "on_each_pair's_order": {"agree": 3, "disagree": 0}}, "r²SCAN+rVV10 against rev-vdW-DF2": {"on_each_member's_sign": {"agree": 3, "disagree": 0}, "on_each_pair's_order": {"agree": 3, "disagree": 0}, "mean_difference": -0.22, "mean_absolute_difference_as_percent_of_the_mean_size": 7.2, "mean_absolute_difference_in_changes_between_members_as_percent_of_their_mean_size": 12.9}, "optB88-vdW against rev-vdW-DF2": {"on_each_member's_sign": {"agree": 3, "disagree": 0}, "on_each_pair's_order": {"agree": 3, "disagree": 0}, "mean_difference": -0.483, "mean_absolute_difference_as_percent_of_the_mean_size": 15.7, "mean_absolute_difference_in_changes_between_members_as_percent_of_their_mean_size": 7.9}, "BEEF-vdW against rev-vdW-DF2": {"on_each_member's_sign": {"agree": 3, "disagree": 0}, "on_each_pair's_order": {"agree": 3, "disagree": 0}, "mean_difference": 0.407, "mean_absolute_difference_as_percent_of_the_mean_size": 13.2, "mean_absolute_difference_in_changes_between_members_as_percent_of_their_mean_size": 24.8}}}, {"quantity": "the change of work function, in eV", "methods_and_checks": ["Plane-wave PAW DFT in VASP 6.6.1, at 0 K with no vibrations. rev-vdW-DF2 relaxed the structures, and r²SCAN+rVV10, optB88-vdW and BEEF-vdW are single points on those. These calculations missed our marks against measured monolayers, as their changes of work function are off by 69 to 87%, mostly too negative, and their energies are unchecked. A second, harder search of 55 random layers found a packing over 0.1 eV lower for 3 of them, by up to 0.3 eV (16%). It moved their changes of work function, which depend strongly on the packing, by about 0.14 eV (12%) on average, and by up to 1.6 eV."], "members": [{"member": "R–COOH → RCOO* + H*", "rev-vdW-DF2": -0.68, "r²SCAN+rVV10": -0.61, "optB88-vdW": -0.67, "BEEF-vdW": -0.54}, {"member": "R–PO(OH)₂ → RPO₃H* + H*", "note": "A proton has passed between the cell's heads, which hold 0 and 2 acidic H, so the equation gives only their average form.", "rev-vdW-DF2": -0.28, "r²SCAN+rVV10": -0.17, "optB88-vdW": -0.27, "BEEF-vdW": -0.14}, {"member": "R–SH → RS* + H*", "rev-vdW-DF2": -0.8, "r²SCAN+rVV10": -0.7, "optB88-vdW": -0.79, "BEEF-vdW": -0.67}], "agreement": {"margin": 0.3, "all methods": {"on_each_member's_sign": {"agree": 2, "disagree": 0, "too_close_to_tell": 1}, "on_each_pair's_order": {"agree": 2, "disagree": 0, "too_close_to_tell": 1}}, "r²SCAN+rVV10 against rev-vdW-DF2": {"on_each_member's_sign": {"agree": 2, "disagree": 0, "too_close_to_tell": 1}, "on_each_pair's_order": {"agree": 2, "disagree": 0, "too_close_to_tell": 1}, "mean_difference": 0.0933, "mean_absolute_difference_as_percent_of_the_mean_size": 15.9, "mean_absolute_difference_in_changes_between_members_as_percent_of_their_mean_size": 7.7}, "optB88-vdW against rev-vdW-DF2": {"on_each_member's_sign": {"agree": 2, "disagree": 0, "too_close_to_tell": 1}, "on_each_pair's_order": {"agree": 2, "disagree": 0, "too_close_to_tell": 1}, "mean_difference": 0.01, "mean_absolute_difference_as_percent_of_the_mean_size": 1.7, "mean_absolute_difference_in_changes_between_members_as_percent_of_their_mean_size": 0.0}, "BEEF-vdW against rev-vdW-DF2": {"on_each_member's_sign": {"agree": 2, "disagree": 0, "too_close_to_tell": 1}, "on_each_pair's_order": {"agree": 2, "disagree": 0, "too_close_to_tell": 1}, "mean_difference": 0.137, "mean_absolute_difference_as_percent_of_the_mean_size": 23.3, "mean_absolute_difference_in_changes_between_members_as_percent_of_their_mean_size": 1.9}}}]}